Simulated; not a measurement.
{"reaction": "MoO(NH2)Cl3 + NH3 → MoO(NH2)2Cl2 + HCl", "what": "Protolysis in the gas: the NH2 of NH3 takes the place of Cl on Mo, and that leaves with its H.", "about": "One reaction of two uncharged molecules in the gas. The first is a precursor for atomic layer or chemical vapour deposition, a fragment of one or the product of its earlier exchanges, and the other a co-reactant, etchant, by-product or radical that it may meet. Such reactions run where doses overlap, and are only analogues of those on a surface. The reaction was listed by rule, so the same pair may react faster in another way, and its molecules may never have been made. Each is taken as a monomer, though some, such as BH3 and many of Al's, dimerise. Formulas show which atoms are joined, and no multiple bonds.", "method": {"program": "PySCF 2.15.1, in Gaussian basis sets with density fitting. Elements beyond Kr have scalar-relativistic core potentials, and lighter ones no relativity.", "search": "The learned potential OrbMol-v2 searched each molecule's shapes, conformers and spins. It sought the path from random guesses with the bonds half made, and by drawing the free molecules together, and followed each saddle down on both sides. Isomers of one complex are taken to interconvert freely.", "structures": "The lowest few forms of each molecule and the lowest path's saddles were relaxed in ωB97X-D3(BJ), in def2-TZVP with def2-SVP on C and H. So were that path's intermediates, and the reactants' complex and the deepest one where the potential binds them by over 34 kJ/mol, in one whole spin. That functional also gave the harmonic vibrations (by finite differences), the dipoles, the Mayer bond orders and the Hirshfeld charges, whose free atoms are spherical, spin-restricted Hartree–Fock ones.", "energies": "Single points on those structures in def2-TZVPD, with no counterpoise correction. ωB97M-V is the main method, and each molecule has the spin that is lowest in it. Open shells are unrestricted, and so is a singlet saddle, pair's complex or molecule with a partly filled d shell, where ωB97X-D3(BJ) finds that lower. Those states were tested for stability only in that functional, from which the others start. The d⁰ molecules of Cr, Ru and Os were tested too, unless a doubt says otherwise, but are taken as open shells only where all four functionals prefer that by 8 kJ/mol or more, since exact exchange favours it. Other singlet molecules are restricted and untested. r²SCAN has no exact exchange, and usually puts barriers too low. Spin–orbit coupling is left out, but for the levels of free O, OH and halogen atoms, which are from separate first-order PBE0 runs in our DFT code.", "CCSD(T)": "On restricted Hartree–Fock orbitals with a frozen core, in def2-TZVPP, plus MP2's change on going to def2-QZVPP. It isn't extrapolated to a complete basis. Transition metals' outer s and p shells, and the d shells of Ga to Br and In to I, are correlated in these valence bases with no counterpoise correction, which overbinds their saddles and complexes (by up to 26 kJ/mol, or 39%, in a few tests in MP2).", "thermal_terms": "Ideal gases at 1 bar, of rigid rotors with unscaled harmonic vibrations, each in one conformer. The entropy of modes under about 100 cm⁻¹ is damped by Grimme's formula. All the methods share these terms.", "rates": "Transition-state theory from the free reactants over each saddle, with Eckart's tunnelling. That is in series with their meeting, as hard spheres 5 Å across, and with the products' parting, by detailed balance with such a meeting (or for a single product, with its falling apart at kT/h). They're forward rates, in the limit of high pressure, with any complex in a steady state. An error of 10 kJ/mol changes one eightfold at 300 °C. The shared entropies' error can be tenfold too, and isn't in the spread."}, "known_errors": ["Against measurements on small molecules, ωB97M-V missed three of our five marks. Its reaction enthalpies are off by 7 kJ/mol on average (8%) in 27 cases with no transition metal, which passed, and by 20 (24%) in 14 with one, which missed. Its 16 rates of abstraction are off threefold on average, which passed. Its 12 other rates are off twentyfold, and their changes between like cases by 106%, which missed. The worst are its only two of transition metals: Ti(NMe2)4 with NH3 is ten million times too slow, for no known reason, and Fe(CO)4 with H2, which changes spin, 20,000 times too fast. Its 20 activation energies are off by 7 kJ/mol (42%), which missed. In that order CCSD(T), which lacks that Ti case, is off by 6%, 16%, elevenfold, eightfold and 21%. Four more cases have no calculated rate. Nearly all the rates are of silanes and germanes, and none is of Mo, W, Ru, Rh or Ir, nor of an exchange between centres, a silylation, an addition to an oxo or a transfer of O.", "In 47 random cases with a rate, most of them small, a separate search from other random starts gave one over ten times higher in 1 (2%), by 300,000 times, and over ten times lower in 2.", "DFT refines only the potential's lowest saddle for a stage, unless that fails. "], "molecules": {"MoO(NH2)Cl3": {"spin": "singlet", "reacting_bonds": ["Mo–Cl 2.32 Å, order 1.02"], "charges_e": ["Mo +0.84"], "dipole_D": 4.81, "symmetry_number": 1}, "NH3": {"spin": "singlet", "reacting_bonds": ["H–N 1.01 Å, order 1.00"], "dipole_D": 1.7, "symmetry_number": 3}, "MoO(NH2)2Cl2": {"spin": "singlet", "reacting_bonds": ["Mo–N 1.91 Å, order 1.24"], "charges_e": ["Mo +0.86"], "dipole_D": 3.71, "symmetry_number": 1}, "HCl": {"spin": "singlet", "reacting_bonds": ["H–Cl 1.28 Å, order 0.99"], "dipole_D": 1.26, "symmetry_number": 1}}, "reaction_enthalpy_at_298_K_kJ_mol": {"ωB97M-V": 11.9, "PW6B95-D3(BJ)": 19.6, "PBE0-D3(BJ)": 20.0, "r²SCAN-D4": 20.7, "CCSD(T)": 12.0, "range": "8.8 kJ/mol, 52% of their mean size", "signs": "agree"}, "of_which_zero_point_kJ_mol": -4.0, "reaction_entropy_at_298_K_J_mol_K": -22.6, "ωB97M-V_reaction_free_energy_at_1_bar_kJ_mol": {"100 °C": 19.9, "200 °C": 21.3, "300 °C": 22.5, "400 °C": 23.5}, "paths": [{"whole_spin": "singlet", "tries": 248, "path": "The lowest that one search found. A lower one may exist.", "another_search": "Those tries were in two searches, and the other's path is 3.9 powers of ten slower at 300 °C in ωB97M-V.", "stages": [{"no_barrier": "On the potential the free products can fall together into the reactants' complex with no barrier. ωB97X-D3(BJ) single points at 18 places on that approach, from +18 to -135 kJ/mol over those molecules in their lowest spins, show none over 4 kJ/mol, though one between two of them wouldn't show, and that functional and basis tend to bind more than ωB97M-V does."}], "lowest_complexes_found": [{"what": "the reactants' complex", "enthalpy_over_the_free_reactants_at_298_K_kJ_mol": {"ωB97M-V": -90.0, "PW6B95-D3(BJ)": -83.6, "PBE0-D3(BJ)": -85.0, "r²SCAN-D4": -83.2, "range": "6.8 kJ/mol, 8% of their mean size", "signs": "agree"}, "entropy_at_298_K_J_mol_K": -159.2, "parting": ["Mo–Cl 2.46 Å, order 0.89", "H–N 1.02 Å, order 0.95"], "forming": ["Mo–N 2.28 Å, order 0.48", "H–Cl 2.63 Å, order 0.04"], "charge_on_the_first_reactants_atoms_e": -0.23}]}], "rates": {"caution": "Some of these results are doubtful; see the notes after them.", "no_saddle": "The methods enter only by the reaction's free energy, so their agreement says nothing of the rate's error.", "°C": [100, 200, 300, 400], "log10_rate_constant_cm3_per_molecule_and_s": {"ωB97M-V": [-12.2, -11.7, -11.4, -11.1], "PW6B95-D3(BJ)": [-13.3, -12.6, -12.1, -11.7], "PBE0-D3(BJ)": [-13.3, -12.6, -12.1, -11.7], "r²SCAN-D4": [-13.4, -12.7, -12.2, -11.8], "CCSD(T)": [-12.2, -11.7, -11.4, -11.1], "range": [1.2, 1.0, 0.8, 0.7]}, "ωB97M-V_log10_chance_per_collision": [-2.9, -2.5, -2.2, -2.0], "ωB97M-V_limited_at_300_°C_by": "the products' parting, so this is only a ceiling, and the need to line up can make the real rate far lower", "notes_on_the_results": {"caution": ["The other search's path has a saddle, whose enthalpy in ωB97M-V is +4 kJ/mol over the free reactants, and gives a log10 rate constant of -15.3 at 300 °C. The path here may go through as narrow a pass, whose entropy its ceiling leaves out, so the real rate may be as low as that."]}}, "doubts": ["Some of these results are doubtful; see the notes after them."], "notes_on_the_results": {"doubts": ["The other search's path has a saddle, whose enthalpy in ωB97M-V is +4 kJ/mol over the free reactants, and gives a log10 rate constant of -15.3 at 300 °C. The path here may go through as narrow a pass, whose entropy its ceiling leaves out, so the real rate may be as low as that."]}, "run_times": ["search over shapes, conformers and spins, with the learned potential OrbMol-v2, 4 runs (2 to 10 atoms): 10 to 58 s each on 4 vCPUs (AMD EPYC).", "ωB97X-D3(BJ) relaxations and vibrations, and single points in four functionals, in PySCF, 2 runs (8 to 10 atoms): 957 to 1,097 s each on 8 vCPUs (Intel Xeon).", "ωB97X-D3(BJ) relaxations and vibrations, and single points in four functionals, in PySCF, 2 runs (2 to 4 atoms): 8 to 16 s each on 4 vCPUs (AMD EPYC).", "search for a reaction's path, with the learned potential OrbMol-v2, 2 runs (12 atoms): 375 to 520 s each on 16 vCPUs (AMD EPYC).", "ωB97X-D3(BJ) saddle search and vibrations, and single points in four functionals, in PySCF (12 atoms): 1,626 s on 8 vCPUs (AMD EPYC).", "ωB97X-D3(BJ) relaxation of a complex, its vibrations, and single points in four functionals, in PySCF, 2 runs (12 atoms): 657 to 993 s each on 8 vCPUs (AMD EPYC).", "CCSD(T) in a triple-zeta basis, and MP2 in that and a quadruple-zeta one, in PySCF, 3 runs (8 to 12 atoms): 832 to 3,325 s each on 16 vCPUs (AMD EPYC, Intel Xeon).", "ωB97X-D3(BJ) single points along a path, in PySCF (12 atoms): 219 s on 8 vCPUs (AMD EPYC).", "CCSD(T) in a triple-zeta basis, and MP2 in that and a quadruple-zeta one, in PySCF, 2 runs (2 to 4 atoms): 4 to 8 s each on 4 vCPUs (AMD EPYC)."]}